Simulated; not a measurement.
{"formula": "K2HfGe2O7", "space_group": "C2/c", "property": "effective masses", "method": {"name": "r²SCAN without spin–orbit coupling or phonons, as the bare bands' conductivity masses, averaged over each edge's carriers at 300 K", "program": "The DFT code and BoltzTraP2 26.3.1", "known_error": "We have no test on bands as narrow as its holes', whose masses depend strongly on the functional, and whose real carriers often hop as small polarons, while in our tests the electrons' masses of 12 semiconductors were 8% off HSE06's."}, "notes": ["A carrier's mass is the harmonic mean over directions.", "The distance to the next band is the least at one k-point, among the states within 0.1 eV of the edge.", "Coordinates of k are in the reciprocal axes of the conventional cell.", "The remaining notes are on the crystal's structure and ground state.", "The gap in r²SCAN is typically 20 to 30% too narrow, by our tests."], "structure": {"cell": {"a": 9.946, "b": 5.542, "c": 12.942, "beta": 105.25}, "sites": [["K", "8f", 0.1506, 0.2083, 0.68], ["Hf", "4c", 0.25, 0.25, 0], ["Ge", "8f", 0.0363, 0.2812, 0.3787], ["O", "4e", 0, 0.1408, 0.25], ["O", "8f", 0.1221, 0.4471, 0.8725], ["O", "8f", 0.1277, 0.3404, 0.1019], ["O", "8f", 0.1322, 0.0588, 0.459]], "relaxed_in": "r²SCAN", "starting_structure": "a guess, made by putting other elements into another crystal's structure, and relaxing or resizing it with learned potentials"}, "values": {"electron_mass_mₑ": 0.46, "electron_masses_by_direction_mₑ": {"along a": 0.41, "along b": 0.43, "normal to the ab plane": 0.55}, "electron_density_of_states_mass_mₑ": 0.45, "effective_density_of_conduction_states_at_300_K_per_cm3": 7.7e+18, "conduction_bottom_at": "Γ", "distance_to_the_next_conduction_band_eV": 0.61, "hole_mass_mₑ": 4.3, "hole_masses_by_direction_mₑ": {"along a": 2.4, "along b": 4.7, "normal to the ab plane": 14}, "hole_density_of_states_mass_mₑ": 5.9, "effective_density_of_valence_states_at_300_K_per_cm3": 3.6e+20, "valence_top_at": "near k = (0, 0.15, 0)", "distance_to_the_next_valence_band_eV": 0.0}, "ground_state": {"method": "r²SCAN", "program": "dft", "energy_above_hull_meV_per_atom": 0, "magnetic_order": "none"}, "run_times": {"this_property": ["r²SCAN single point with band energies, 5 runs (24 atoms, 32 k-points): from 18 s (bands at 53 k-points) to 59 s (bands at 320 k-points) on 16 vCPUs (Intel Xeon), summing to 3.2 min.", "r²SCAN single point with band energies, 2 runs (24 atoms, 32 k-points): 20 s (bands at 1 k-point) and 22 s (bands at 12 k-points) on 4 vCPUs (Intel Xeon).", "BoltzTraP2, band interpolation and Boltzmann transport (24 atoms, 13 bands, 405 irreducible k-points): 30 s on 4 vCPUs (AMD EPYC).", "Together these used 56 vCPU-minutes."]}}